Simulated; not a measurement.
{"material": "F-43m GaSb(110) on P-1 Mg₂V₂O₇(001)", "family": "junctions of semiconductors and insulators", "design": {"substrate": "Mg2V2O7", "film": "GaSb", "fit": 1}, "method": "One abrupt interface between two stoichiometric slabs in vacuum, at 0 K, with the film strained to the substrate. Indices are on the axes of each space group's standard setting. Each crystal was relaxed beforehand in r²SCAN+rVV10 in VASP. The learned potential PET-MAD ranked its faces and endings, and with D3 chose the arrangement, and but for magnetic metals and some other magnets set the film's thinning and inner displacements and each slab's far face, which DFT holds as they are. r²SCAN+rVV10 in our DFT code (PAW, 480 eV, dipole correction) relaxed up to 6 Å on each side of the interface, and the same atoms of each slab alone, for up to three pairs of endings. The values are those of the pair with the highest work of separation less the cost of its two cuts, which is the potential's less what the bare slabs gain in DFT. Band edges are those of the unstrained bulk crystals in HSE06, plus any spin–orbit shift from r²SCAN in VASP, lined up by the atoms' potentials in each slab's middle, and followed to the interface along any field there.", "check_against_measurements": {"summary": "The valence offsets were compared with published measurements on 103 pairs, whatever face was measured, and the conduction offsets on 40, many of them derived from measured gaps. They were 0.91 and 0.93 eV off (root mean square). Half of the valence offsets were within 0.38 eV, but 19 missed by over 1 eV, and the worst by 3.9 eV. Sorted afterwards, those with a face that is said to be made neutral by a partly filled plane, or with a warning of a field, did no better than predicting no change, and those with a gap of over 6 eV were about 1.2 eV off. The work and the dipole are unchecked. About a fifth of the library was added after this comparison: most of its magnets, ordered alloys and semimetals, every crystal of over 24 atoms, and those with Pr, Nd or a noble gas.", "properties": {"valence offset": {"bar": "missed, with a mean error in a change of 0.92 eV, against a bar of 0.35 and 1.76 for predicting no change", "least_change_taken_as_resolved": "0.95 eV"}, "conduction offset": {"bar": "missed, with a mean error in a change of 0.70 eV, against a bar of 0.35 and 1.42 for predicting no change", "least_change_taken_as_resolved": "0.95 eV"}}}, "known_limit": "Our DFT code often warns that a k-mesh, which is shifted off Γ, lacks the crystal's symmetry. For 107 bulk crystals with that warning, the HSE06 gaps were within 0.1 eV of VASP's. Its effect on the slabs is untested.", "warnings": ["Nothing tests how far the two crystals would react in time, or whether this interface could be grown. Other faces, endings or oxygen contents can give very different values."], "caution": "Some of these results are doubtful; see the notes after them.", "substrate": {"formula": "Mg2V2O7", "space_group": "P-1", "lattice_lengths_A": [4.923, 5.367, 10.513], "face": "(001)", "cells_in_the_ending": 1, "outer_planes_before_relaxing": "O₂, Mg at 0.4 Å, V at 0.9 Å, O₂ at 1.8 Å", "on_the_relaxed_bare_face": "each element's outermost atom lies at a depth of 0.0 Å for O, 0.6 Å for Mg and 1.0 Å for V", "hse06_gap_eV": 4.22, "r2scan_rvv10_gap_without_spin_orbit_coupling_eV": 3.02, "spin_orbit_coupling_included": false, "bare_ionisation_energy_eV": 8.21, "bare_electron_affinity_eV": 3.99}, "film": {"formula": "GaSb", "space_group": "F-43m", "lattice_lengths_A": [6.11, 6.11, 6.11], "face": "(110)", "cells_in_the_ending": 1, "outer_planes_before_relaxing": "GaSb, GaSb at 2.2 Å", "on_the_relaxed_bare_face": "each element's outermost atom lies at a depth of 0.0 Å for Sb and 0.8 Å for Ga", "note": "The lattice lengths are the unstrained crystal's, and the bare levels the strained film's.", "hse06_gap_eV": 0.61, "r2scan_rvv10_gap_without_spin_orbit_coupling_eV": 0.49, "spin_orbit_coupling_included": true, "bare_ionisation_energy_eV": 4.54, "bare_electron_affinity_eV": 3.93}, "fit": "4 cells of GaSb(110) on 4 of Mg₂V₂O₇(001), with [1-11] along [210], in 104.5 Å² and 264 atoms; the film is strained by +2.1% and −3.0% in the plane and +0.9% along its normal", "values": {"valence_offset_eV": 3.68, "conduction_offset_eV": 0.07, "work_of_separation_J_per_m2": 0.2, "shortest_distance_across_A": 1.98, "interface_dipole_eV": 0.01, "alignment": "between types I and II, as the two conduction edges are nearly level"}, "standard_errors": {}, "definitions": {"valence_offset_eV": "The film's valence edge less the substrate's.", "conduction_offset_eV": "The film's conduction edge less the substrate's.", "work_of_separation_J_per_m2": "The energy to part the interface into two relaxed slabs, with the film still strained.", "shortest_distance_across_A": "The shortest distance between an atom of the substrate and one of the film.", "interface_dipole_eV": "How far joining raises the film's levels against the substrate's, from where a common vacuum level puts them."}, "search": ["the learned potential PET-MAD, with D3's dispersion, relaxed 32 placings, and has a work of separation of 0.31 J/m² for this one", "Mg₂V₂O₇ ends, before relaxing and in one cell of its face, in O₂, Mg at 0.4 Å, V at 0.9 Å, O₂ at 1.8 Å", "GaSb ends, before relaxing and in one cell of its face, in GaSb, GaSb at 2.2 Å"], "other_endings": [], "bonding": "shortest distance across 1.98 Å (Ga–O, the film's atom first); contacts within 1.17 times their covalent radii and 0.7 Å of both atoms' shortest: Ga–O 2.9 per nm² at 1.98–2.05 Å, Sb–Mg 2.9 per nm² at 2.83–3.26 Å", "structure": {"cell_A": [[9.062, 5.309, 0.0], [-1.569, 10.618, 0.0], [0.0, 0.0, 57.6]], "symbols": "O O Mg V O O O V Mg O O O O Mg V O O O V Mg O O O O Mg V O O O V Mg O O O O Mg V O O O V Mg O O O O Mg V O O O V Mg O O O O Mg V O O O V Mg O O O O Mg V O O O V Mg O O O O Mg V O O O V Mg O O O O Mg V O O O V Mg O O O O Mg V O O O V Mg O O O O Mg V O O O V Mg O O O O Mg V O O O V Mg O O O O Mg V O O O V Mg O O O O Mg V O O O V Mg O O O O Mg V O O O V Mg O O O O Mg V O O O V Mg O O Ga Sb Ga Sb Ga Sb Ga Sb Ga Sb Ga Sb Ga Sb Ga Sb Ga Sb Ga Sb Ga Sb Ga Sb Ga Sb Ga Sb Ga Sb Ga Sb Ga Sb Ga Sb Ga Sb Ga Sb Ga Sb Ga Sb Ga Sb Ga Sb Ga Sb Ga Sb Ga Sb Ga Sb Ga Sb Ga Sb Ga Sb Ga Sb Ga Sb Ga Sb Ga Sb Ga Sb Ga Sb Ga Sb Ga Sb Ga Sb Ga Sb Ga Sb Ga Sb Ga Sb", "substrate_atoms": 176, "positions_from_the_learned_potential_A": [[2.64, 3.11, 7.09], [0.97, 0.85, 7.36], [4.03, 4.48, 7.67], [1.55, 2.27, 8.05], [0.28, 3.26, 8.63], [2.88, 5.15, 9.04], [2.24, 2.03, 9.71], [1.63, 11.29, 10.36], [0.74, 3.04, 10.86], [3.02, 11.9, 11.14], [1.48, 4.9, 11.3], [4.18, 3.85, 12.13], [1.91, 2.14, 12.38], [-0.73, 11.0, 12.59], [3.27, 2.86, 13.15], [2.75, 12.18, 13.85], [2.77, 3.76, 14.43], [0.38, 5.25, 14.6], [0.09, 1.02, 15.4], [1.56, 4.24, 15.91], [0.87, 2.35, 16.08], [2.01, 11.19, 16.33], [0.24, 5.25, 17.17], [2.94, 3.48, 17.42], [2.25, 1.58, 17.59], [3.73, 4.8, 18.1], [1.86, 11.19, 18.9], [1.05, 2.06, 19.07], [-0.5, 4.26, 19.65], [0.55, 2.97, 20.35], [2.19, 10.75, 20.91], [1.89, 3.69, 21.17], [2.98, 12.59, 21.39], [0.78, 11.54, 22.17], [4.17, 4.54, 22.5], [3.06, 2.8, 22.58], [0.6, 5.18, 23.22], [1.66, 3.85, 23.91], [1.08, 0.7, 24.43], [3.53, 2.53, 25.04], [2.27, 3.53, 25.56], [2.87, 11.63, 25.86], [2.86, 4.87, 26.56], [1.13, 2.67, 26.42], [1.85, 8.42, 7.09], [0.19, 6.16, 7.36], [3.25, 9.79, 7.67], [0.77, 7.58, 8.05], [-0.5, 8.57, 8.63], [2.09, 10.46, 9.04], [1.45, 7.34, 9.71], [2.42, 5.98, 10.36], [-0.05, 8.35, 10.86], [3.81, 6.59, 11.14], [0.69, 10.21, 11.3], [3.4, 9.16, 12.13], [1.13, 7.45, 12.38], [0.06, 5.69, 12.59], [2.48, 8.16, 13.15], [3.53, 6.87, 13.85], [1.98, 9.07, 14.43], [-0.4, 10.56, 14.6], [-0.7, 6.33, 15.4], [0.78, 9.55, 15.91], [0.09, 7.65, 16.08], [2.79, 5.88, 16.33], [-0.55, 10.56, 17.17], [2.16, 8.79, 17.42], [1.47, 6.89, 17.59], [2.94, 10.11, 18.1], [2.65, 5.88, 18.9], [0.26, 7.37, 19.07], [-1.29, 9.57, 19.65], [-0.23, 8.27, 20.35], [2.97, 5.44, 20.91], [1.11, 9.0, 21.14], [3.77, 7.27, 21.39], [1.52, 6.21, 22.24], [3.28, 9.9, 22.42], [2.28, 8.07, 22.52], [-0.12, 10.44, 23.1], [0.82, 9.0, 23.77], [0.22, 6.02, 24.58], [2.67, 7.57, 24.96], [1.4, 8.57, 25.39], [3.95, 6.56, 26.05], [1.97, 9.94, 26.12], [0.27, 7.89, 26.61], [6.77, 8.42, 7.09], [5.11, 6.16, 7.36], [8.17, 9.79, 7.67], [5.69, 7.58, 8.05], [4.42, 8.57, 8.63], [7.02, 10.46, 9.04], [6.38, 7.34, 9.71], [7.34, 5.98, 10.36], [4.88, 8.35, 10.86], [8.73, 6.59, 11.14], [5.61, 10.21, 11.3], [8.32, 9.16, 12.13], [6.05, 7.45, 12.38], [4.98, 5.69, 12.59], [7.4, 8.16, 13.15], [8.46, 6.87, 13.85], [6.91, 9.07, 14.43], [4.52, 10.56, 14.6], [4.23, 6.33, 15.4], [5.7, 9.55, 15.91], [5.01, 7.65, 16.08], [7.72, 5.88, 16.33], [4.38, 10.56, 17.17], [7.08, 8.79, 17.42], [6.39, 6.89, 17.59], [7.87, 10.11, 18.1], [7.57, 5.88, 18.9], [5.19, 7.37, 19.07], [3.64, 9.57, 19.65], [4.69, 8.27, 20.35], [7.9, 5.44, 20.91], [6.06, 8.97, 21.11], [8.65, 7.29, 21.37], [6.52, 6.13, 22.39], [8.25, 9.86, 22.5], [7.18, 8.06, 22.57], [4.66, 10.5, 23.19], [5.46, 8.94, 23.69], [5.07, 5.99, 24.62], [7.51, 7.84, 24.87], [6.2, 8.85, 25.29], [-0.2, 1.41, 25.66], [6.69, 10.38, 25.6], [5.04, 8.29, 26.5], [5.99, 13.73, 7.09], [4.33, 11.47, 7.36], [7.38, 15.1, 7.67], [4.9, 12.89, 8.05], [5.2, 3.26, 8.63], [7.8, 5.15, 9.04], [5.59, 12.65, 9.71], [6.56, 11.29, 10.36], [4.09, 13.66, 10.86], [7.95, 11.9, 11.14], [6.4, 4.9, 11.3], [7.54, 14.47, 12.13], [5.27, 12.76, 12.38], [4.2, 11.0, 12.59], [6.62, 13.47, 13.15], [7.67, 12.18, 13.85], [6.12, 14.38, 14.43], [5.31, 5.25, 14.6], [3.44, 11.64, 15.4], [6.49, 4.24, 15.91], [4.23, 12.96, 16.08], [6.93, 11.19, 16.33], [5.16, 5.25, 17.17], [6.3, 14.09, 17.42], [5.61, 12.2, 17.59], [7.08, 15.42, 18.1], [6.79, 11.19, 18.9], [4.4, 12.68, 19.07], [4.42, 4.26, 19.65], [3.9, 13.58, 20.35], [7.11, 10.75, 20.91], [5.24, 14.28, 21.2], [7.9, 12.57, 21.37], [5.66, 11.51, 22.27], [7.51, 15.21, 22.37], [6.47, 13.39, 22.55], [5.55, 5.09, 23.33], [4.87, 14.33, 24.17], [4.23, 11.32, 24.56], [7.24, 13.31, 24.48], [6.09, 14.09, 25.47], [7.89, 11.92, 25.79], [8.23, 4.92, 26.03], [6.07, 12.96, 26.82], [5.56, 8.35, 49.74], [7.62, 9.8, 50.51], [-0.35, 3.91, 48.15], [0.06, 1.27, 48.02], [7.03, 12.52, 45.86], [7.43, 9.89, 45.89], [-0.32, 3.9, 43.69], [1.94, 5.25, 43.69], [7.02, 12.53, 41.51], [7.41, 9.9, 41.51], [-0.32, 3.9, 39.33], [1.94, 5.25, 39.33], [7.02, 12.53, 37.16], [7.41, 9.9, 37.15], [-0.32, 3.9, 34.98], [1.94, 5.25, 34.98], [7.06, 12.52, 32.82], [7.39, 9.9, 32.82], [-0.37, 4.02, 30.62], [1.97, 5.24, 30.55], [6.72, 12.4, 28.58], [7.71, 9.94, 28.29], [3.68, 4.36, 49.74], [5.75, 5.82, 50.51], [6.84, 5.24, 48.15], [5.68, 13.22, 48.02], [5.16, 8.54, 45.86], [5.56, 5.9, 45.89], [6.86, 5.23, 43.69], [0.07, 1.27, 43.69], [5.14, 8.55, 41.51], [5.54, 5.91, 41.51], [6.86, 5.23, 39.33], [0.07, 1.27, 39.33], [5.14, 8.55, 37.16], [5.54, 5.91, 37.15], [6.86, 5.23, 34.98], [0.07, 1.27, 34.98], [5.1, 8.57, 32.74], [5.52, 5.94, 32.83], [6.78, 5.25, 30.64], [-0.02, 1.35, 30.69], [5.55, 8.37, 28.46], [5.85, 5.74, 28.28], [0.24, 11.0, 49.74], [2.31, 12.46, 50.51], [3.4, 11.88, 48.15], [3.81, 9.24, 48.02], [3.28, 4.56, 45.86], [2.12, 12.54, 45.89], [3.42, 11.87, 43.69], [5.69, 13.21, 43.69], [3.27, 4.57, 41.51], [2.1, 12.55, 41.51], [3.42, 11.87, 39.33], [5.69, 13.21, 39.33], [3.27, 4.57, 37.16], [2.1, 12.55, 37.15], [3.42, 11.87, 34.98], [5.69, 13.21, 34.98], [3.26, 4.58, 32.77], [2.06, 12.55, 32.83], [3.42, 11.8, 30.72], [5.6, 13.25, 30.76], [3.5, 4.54, 28.48], [2.32, 12.52, 28.47], [7.43, 12.33, 49.74], [0.43, 8.47, 50.51], [1.53, 7.9, 48.15], [1.94, 5.26, 48.02], [-0.16, 11.19, 45.86], [0.24, 8.56, 45.89], [1.55, 7.89, 43.69], [3.82, 9.23, 43.69], [-0.17, 11.2, 41.51], [0.22, 8.57, 41.51], [1.55, 7.89, 39.33], [3.82, 9.23, 39.33], [-0.17, 11.2, 37.16], [0.22, 8.57, 37.15], [1.55, 7.89, 34.98], [3.82, 9.23, 34.98], [-0.18, 11.2, 32.81], [0.27, 8.57, 32.75], [1.61, 7.85, 30.53], [3.88, 9.19, 30.46], [0.12, 11.24, 28.88], [-0.08, 8.61, 28.56]], "relaxed_positions_A": [[2.64, 3.11, 7.09], [0.97, 0.85, 7.36], [4.03, 4.48, 7.67], [1.55, 2.27, 8.05], [0.28, 3.26, 8.63], [2.88, 5.15, 9.04], [2.24, 2.03, 9.71], [1.63, 11.29, 10.36], [0.74, 3.04, 10.86], [3.02, 11.9, 11.14], [1.48, 4.9, 11.3], [4.18, 3.85, 12.13], [1.91, 2.14, 12.38], [-0.73, 11.0, 12.59], [3.27, 2.86, 13.15], [2.75, 12.18, 13.85], [2.77, 3.76, 14.43], [0.38, 5.25, 14.6], [0.09, 1.02, 15.4], [1.56, 4.24, 15.91], [0.87, 2.35, 16.08], [2.01, 11.19, 16.33], [0.24, 5.25, 17.17], [2.94, 3.48, 17.42], [2.25, 1.58, 17.59], [3.73, 4.8, 18.1], [1.86, 11.19, 18.9], [1.05, 2.06, 19.07], [-0.5, 4.26, 19.65], [0.55, 2.97, 20.35], [2.19, 10.75, 20.91], [1.89, 3.68, 21.17], [2.99, 12.59, 21.38], [0.78, 11.56, 22.13], [4.19, 4.53, 22.47], [3.08, 2.8, 22.63], [0.61, 5.12, 23.14], [1.68, 3.84, 23.88], [1.01, 0.82, 24.38], [3.56, 2.54, 24.98], [2.3, 3.56, 25.54], [2.82, 11.62, 25.87], [2.9, 4.92, 26.53], [1.17, 2.72, 26.42], [1.85, 8.42, 7.09], [0.19, 6.16, 7.36], [3.25, 9.79, 7.67], [0.77, 7.58, 8.05], [-0.5, 8.57, 8.63], [2.09, 10.46, 9.04], [1.45, 7.34, 9.71], [2.42, 5.98, 10.36], [-0.05, 8.35, 10.86], [3.81, 6.59, 11.14], [0.69, 10.21, 11.3], [3.4, 9.16, 12.13], [1.13, 7.45, 12.38], [0.06, 5.69, 12.59], [2.48, 8.16, 13.15], [3.53, 6.87, 13.85], [1.98, 9.07, 14.43], [-0.4, 10.56, 14.6], [-0.7, 6.33, 15.4], [0.78, 9.55, 15.91], [0.09, 7.65, 16.08], [2.79, 5.88, 16.33], [-0.55, 10.56, 17.17], [2.16, 8.79, 17.42], [1.47, 6.89, 17.59], [2.94, 10.11, 18.1], [2.65, 5.88, 18.9], [0.26, 7.37, 19.07], [-1.29, 9.57, 19.65], [-0.23, 8.27, 20.35], [2.97, 5.44, 20.91], [1.13, 8.97, 21.11], [3.77, 7.27, 21.38], [1.52, 6.21, 22.19], [3.3, 9.9, 22.39], [2.3, 8.05, 22.59], [-0.17, 10.51, 23.09], [0.78, 9.12, 23.72], [0.14, 5.9, 24.49], [2.7, 7.63, 24.7], [1.41, 8.6, 25.31], [3.86, 6.64, 25.92], [1.97, 9.92, 26.17], [0.35, 7.78, 26.32], [6.77, 8.42, 7.09], [5.11, 6.16, 7.36], [8.17, 9.79, 7.67], [5.69, 7.58, 8.05], [4.42, 8.57, 8.63], [7.02, 10.46, 9.04], [6.38, 7.34, 9.71], [7.34, 5.98, 10.36], [4.88, 8.35, 10.86], [8.73, 6.59, 11.14], [5.61, 10.21, 11.3], [8.32, 9.16, 12.13], [6.05, 7.45, 12.38], [4.98, 5.69, 12.59], [7.4, 8.16, 13.15], [8.46, 6.87, 13.85], [6.91, 9.07, 14.43], [4.52, 10.56, 14.6], [4.23, 6.33, 15.4], [5.7, 9.55, 15.91], [5.01, 7.65, 16.08], [7.72, 5.88, 16.33], [4.38, 10.56, 17.17], [7.08, 8.79, 17.42], [6.39, 6.89, 17.59], [7.87, 10.11, 18.1], [7.57, 5.88, 18.9], [5.19, 7.37, 19.07], [3.64, 9.57, 19.65], [4.69, 8.27, 20.35], [7.9, 5.44, 20.91], [6.06, 8.96, 21.1], [8.65, 7.28, 21.35], [6.53, 6.13, 22.38], [8.27, 9.8, 22.39], [7.18, 8.05, 22.59], [4.66, 10.5, 23.19], [5.47, 8.95, 23.67], [5.09, 5.98, 24.62], [7.51, 7.85, 24.85], [6.18, 8.84, 25.29], [-0.2, 1.46, 25.73], [6.68, 10.36, 25.64], [5.03, 8.27, 26.5], [5.99, 13.73, 7.09], [4.33, 11.47, 7.36], [7.38, 15.1, 7.67], [4.9, 12.89, 8.05], [5.2, 3.26, 8.63], [7.8, 5.15, 9.04], [5.59, 12.65, 9.71], [6.56, 11.29, 10.36], [4.09, 13.66, 10.86], [7.95, 11.9, 11.14], [6.4, 4.9, 11.3], [7.54, 14.47, 12.13], [5.27, 12.76, 12.38], [4.2, 11.0, 12.59], [6.62, 13.47, 13.15], [7.67, 12.18, 13.85], [6.12, 14.38, 14.43], [5.31, 5.25, 14.6], [3.44, 11.64, 15.4], [6.49, 4.24, 15.91], [4.23, 12.96, 16.08], [6.93, 11.19, 16.33], [5.16, 5.25, 17.17], [6.3, 14.09, 17.42], [5.61, 12.2, 17.59], [7.08, 15.42, 18.1], [6.79, 11.19, 18.9], [4.4, 12.68, 19.07], [4.42, 4.26, 19.65], [3.9, 13.58, 20.35], [7.11, 10.75, 20.91], [5.25, 14.27, 21.17], [7.89, 12.58, 21.36], [5.68, 11.51, 22.28], [7.5, 15.21, 22.34], [6.46, 13.4, 22.57], [5.57, 5.08, 23.33], [4.9, 14.33, 24.11], [4.2, 11.3, 24.56], [7.23, 13.29, 24.46], [6.12, 14.09, 25.47], [7.9, 11.9, 25.76], [8.27, 4.92, 26.0], [6.16, 13.0, 26.84], [5.58, 8.43, 49.79], [7.64, 9.89, 50.56], [-0.32, 4.0, 48.19], [0.09, 1.36, 48.06], [7.05, 12.61, 45.9], [7.46, 9.97, 45.94], [-0.3, 3.99, 43.74], [1.97, 5.34, 43.74], [7.04, 12.62, 41.56], [7.44, 9.98, 41.56], [-0.3, 3.99, 39.38], [1.97, 5.34, 39.38], [7.04, 12.62, 37.2], [7.44, 9.98, 37.2], [-0.3, 3.99, 35.02], [1.97, 5.34, 35.02], [7.09, 12.62, 32.88], [7.42, 10.01, 32.89], [-0.34, 4.15, 30.69], [2.01, 5.34, 30.57], [6.93, 12.59, 28.62], [7.72, 10.02, 28.36], [3.71, 4.45, 49.79], [5.77, 5.91, 50.56], [6.87, 5.33, 48.19], [5.71, 13.31, 48.06], [5.18, 8.63, 45.9], [5.58, 5.99, 45.94], [6.89, 5.32, 43.74], [0.1, 1.36, 43.74], [5.17, 8.64, 41.56], [5.56, 6.0, 41.56], [6.89, 5.32, 39.38], [0.1, 1.36, 39.38], [5.17, 8.64, 37.2], [5.56, 6.0, 37.2], [6.89, 5.32, 35.02], [0.1, 1.36, 35.02], [5.14, 8.65, 32.8], [5.53, 6.02, 32.88], [6.81, 5.3, 30.71], [-0.04, 1.49, 30.75], [5.58, 8.42, 28.48], [5.91, 5.78, 28.31], [0.27, 11.09, 49.79], [2.33, 12.54, 50.56], [3.42, 11.97, 48.19], [3.83, 9.33, 48.06], [3.31, 4.65, 45.9], [2.14, 12.63, 45.94], [3.45, 11.96, 43.74], [5.72, 13.3, 43.74], [3.29, 4.66, 41.56], [2.12, 12.64, 41.56], [3.45, 11.96, 39.38], [5.72, 13.3, 39.38], [3.29, 4.66, 37.2], [2.12, 12.64, 37.2], [3.45, 11.96, 35.02], [5.72, 13.3, 35.02], [3.28, 4.65, 32.81], [2.1, 12.62, 32.86], [3.47, 11.88, 30.74], [5.66, 13.31, 30.78], [3.51, 4.61, 28.46], [2.34, 12.6, 28.48], [7.45, 12.42, 49.79], [0.46, 8.56, 50.56], [1.55, 7.98, 48.19], [1.96, 5.34, 48.06], [-0.13, 11.28, 45.9], [0.27, 8.65, 45.94], [1.57, 7.97, 43.74], [3.84, 9.32, 43.74], [-0.15, 11.29, 41.56], [0.25, 8.66, 41.56], [1.57, 7.97, 39.38], [3.84, 9.32, 39.38], [-0.15, 11.29, 37.2], [0.25, 8.66, 37.2], [1.57, 7.97, 35.02], [3.84, 9.32, 35.02], [-0.18, 11.29, 32.84], [0.29, 8.66, 32.84], [1.63, 7.96, 30.67], [3.93, 9.26, 30.5], [0.19, 11.28, 29.1], [0.11, 8.74, 28.69]], "largest_force_eV_per_A": 0.045}, "notes_on_the_results": {"warnings": ["The joined cell has rearranged, moving an atom of O in Mg₂V₂O₇ by 2.1 Å, and another search could end elsewhere."]}, "run_times": ["structure search with the learned potential PET-MAD and D3 (264 atoms): 683 s on 16 vCPUs (AMD EPYC).", "r²SCAN+rVV10 potentials and edges of a bulk crystal in our DFT code, 2 runs (2 to 22 atoms): 4 to 8 s each on 16 vCPUs (AMD EPYC).", "HSE06 band edges of a bulk crystal in our DFT code, 2 runs (2 to 22 atoms): 8 to 21 s each on 16 vCPUs (AMD EPYC, Intel Xeon).", "r²SCAN+rVV10 relaxation of a slab in our DFT code, 3 runs (88 to 264 atoms): 88 to 3,295 s each on 16 vCPUs (AMD EPYC, Intel Xeon).", "r²SCAN+rVV10 single point of a slab in our DFT code, 3 runs (88 to 264 atoms): 41 to 309 s each on 16 vCPUs (AMD EPYC)."]}